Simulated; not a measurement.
{"formula": "CoPt2S4", "space_group": "Imma", "property": "orbital make-up of the electronic states", "method": {"name": "r²SCAN, with Löwdin's projections of the states", "program": "our DFT code", "known_error": "In our tests on 61 crystals, our DFT code and VASP agreed within 0.05 eV on a centre and 1 point on a share nine times in ten, but another choice of orbitals often changes a share by 10 to 60% of itself, and typically moves a centre by 0.1 eV, or by 0.3 for an early metal's d and 0.7 for a metal's p."}, "notes": ["Our DFT code projects the states on free atoms' orbitals, made orthogonal by Löwdin's method, and our own script averages over energy, so counts and shares are approximate.", "A shell's centre is the mean energy of the middle 80% of its filled states, over all its element's atoms, and its marks are the means around their 10% and 90% points. Its count includes its share of the bonds, so a formally empty shell has one too.", "Energies are from the Fermi level, and states are counted down to −12 eV, or −17 for S 3p. A shell may have gaps between its marks, so its centre is a mean and needn't be a level. Weight in a distant band can pull a mark far out, and the centre too.", "Densities of states are of both spins, and are converged to about 5%, except beside narrow peaks and in dips. Those at the Fermi level are averaged over about 0.1 eV, so beside a steep edge they take in its tail.", "The rest of the states lies in shells that aren't named, such as most elements' outer s, or in no orbital, as between the atoms. Most metals' empty p shells aren't projected on, so their neighbours' counts and shares take in part of that weight.", "These states are calculated without spin–orbit coupling, which would split Pt 5d."], "structure": {"cell": {"a": 6.791, "b": 7.005, "c": 9.779}, "sites": [["Co", "4c", 0.25, 0.25, 0.25], ["Pt", "4a", 0, 0, 0], ["Pt", "4e", 0, 0.25, 0.6293], ["S", "8h", 0, 0.0317, 0.2441], ["S", "8i", 0.2353, 0.25, 0.019]], "relaxed_in": "r²SCAN", "starting_structure": "a guess, made by putting other elements into another crystal's structure, and relaxing or resizing it with learned potentials"}, "values": {"filled_shells": {"Co 3d": {"electrons_per_atom": 7.7, "centre_eV": -2.01, "lower_mark_eV": -4.8, "upper_mark_eV": -0.8}, "Pt 5d": {"electrons_per_atom": 8.5, "centre_eV": -3.89, "lower_mark_eV": -6.8, "upper_mark_eV": -1.3}, "S 3p": {"electrons_per_atom": 4.4, "centre_eV": -4.79, "lower_mark_eV": -7.3, "upper_mark_eV": -1.3}}, "states_at_the_fermi_level_per_eV_per_atom": 0.43, "mean_states_per_eV_per_atom_in_ranges_from_the_fermi_level": {"−1.5 to 0 eV": 0.71, "−0.3 to 0 eV": 0.47, "0 to 0.3 eV": 0.31, "0 to 1.5 eV": 0.41}, "shares_at_the_fermi_level_percent": {"S 3p": 45, "Pt 5d": 31, "Co 3d": 16, "the rest": 8}, "states_at_the_fermi_level_per_eV_per_atom_of_its_element": {"Co 3d": 0.47, "Pt 5d": 0.46, "S 3p": 0.34}}, "ground_state": {"method": "r²SCAN", "program": "our DFT code", "energy_above_hull_meV_per_atom": 98, "magnetic_order": "none"}, "notes_on_the_results": {"notes": ["Within 1.5 eV of the Fermi level the density of states, per eV and atom and averaged over about 0.1 eV, is highest (1.11) at −1.40 eV. Within 1.5 eV of the Fermi level it is lowest (0.071) at +0.65 eV."]}, "run_times": {"this_property": ["Our DFT code, r²SCAN single point with density of states (14 atoms, 7×7×7 k-mesh, 14×14×14 k-mesh for the density of states): 51 s on 16 vCPUs (AMD EPYC)."]}}